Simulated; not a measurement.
{"material": "P4₂/mnm V₈N(210) on P4₂/mnm MgF₂(110)", "family": "metals on semiconductors and insulators", "design": {"substrate": "MgF2", "film": "V8N", "fit": 1}, "method": "One abrupt interface between two stoichiometric slabs in vacuum, at 0 K, with the film strained to the substrate. Indices are on the axes of each space group's standard setting. Each crystal was relaxed beforehand in r²SCAN+rVV10 in VASP. The learned potential PET-MAD ranked its faces and endings, and with D3 chose the arrangement, and but for magnetic metals and some other magnets set the film's thinning and inner displacements and each slab's far face, which DFT holds as they are. r²SCAN+rVV10 in our DFT code (PAW, 480 eV, dipole correction) relaxed up to 6 Å on each side of the interface, and the same atoms of each slab alone, for up to three pairs of endings. The values are those of the pair with the highest work of separation less the cost of its two cuts, which is the potential's less what the bare slabs gain in DFT. Band edges are those of the unstrained bulk crystals in HSE06, plus any spin–orbit shift from r²SCAN in VASP, lined up by the atoms' potentials in each slab's middle, and followed to the interface along any field there.", "check_against_measurements": {"summary": "The barriers were compared with published measurements on 249 pairs, whatever face was measured and with a pair's two barriers related by its measured gap, and were 0.45 eV off for electrons and 0.53 for holes (root mean square), with the largest misses on wide gaps. Their differences between two substrates under one metal beat predicting none, though for electrons only narrowly without the gaps of over 5 eV, but those between two metals on one substrate didn't: they were 0.44 eV off against 0.38, though 70% of those measured at 0.2 eV or more had the right sign. The works were compared with those of 62 pairs, mostly from liquid drops on ceramics or glass and then raised by 28% (the median by which the solid metals' calculated surface energies exceed their liquids' measured surface tensions), and were 0.76 J/m² too high on average, most of all on nitrides, SiC and diamond, and their differences were worse than predicting none (1.04 against 0.54 J/m²). The dipole is unchecked. Where two metals' barriers were calculated to differ by 0.65 eV or more, the measured difference was typically a third of that, so a ranking of metals is the calculation's, and may not hold in real contacts. The 25 electron barriers that were calculated at 0.6 eV or less, with 1.5 eV or more for holes, were 0.5 eV too low on average. About a fifth of the library was added after this comparison: most of its magnets, ordered alloys and semimetals, every crystal of over 24 atoms, and those with Pr, Nd or a noble gas. Eleven electron barriers with those metals, seven of them Cr's, were then 0.77 eV off, or 0.43 without Cr on BN, which was 2.2 eV too low. Three more were stopped unfinished.", "properties": {"electron barrier": {"bar": "missed, with an error in a change of substrate of 0.63 eV, against a bar of 0.40 and 1.31 for predicting no change", "least_change_taken_as_resolved": "0.65 eV"}, "hole barrier": {"bar": "missed, with an error in a change of substrate of 0.80 eV, against a bar of 0.40 and 1.71 for predicting no change", "least_change_taken_as_resolved": "0.8 eV"}}, "failed": {"a barrier's change between two metals on one substrate": "an error of 0.44 eV, against a bar of 0.40 and 0.38 for predicting no change", "work of separation": "an error in a change of 1.04 J/m², against a bar of 0.45 and 0.54 for predicting no change"}}, "known_limit": "Against measurements of liquid metals on crystals with a gap, this method's works of separation did worse than predicting no change. They are those of ideal, clean faces, and can be many times the measured ones, above all on diamond, SiC and nitrides.", "warnings": ["Nothing tests how far the two crystals would react in time, or whether this interface could be grown. Other faces, endings or oxygen contents can give very different values."], "substrate": {"formula": "MgF2", "space_group": "P4_2/mnm", "lattice_lengths_A": [4.586, 4.586, 3.027], "face": "(110)", "cells_in_the_ending": 1, "outer_planes_before_relaxing": "F, Mg₂F₂ at 1.3 Å, F at 2.6 Å", "on_the_relaxed_bare_face": "each element's outermost atom lies at a depth of 0.0 Å for F and 1.1 Å for Mg", "hse06_gap_eV": 9.63, "r2scan_rvv10_gap_without_spin_orbit_coupling_eV": 8.14, "spin_orbit_coupling_included": false, "bare_ionisation_energy_eV": 11.39, "bare_electron_affinity_eV": 1.75}, "film": {"formula": "V8N", "space_group": "P4_2/mnm", "lattice_lengths_A": [8.673, 8.673, 2.954], "face": "(210)", "cells_in_the_ending": 1, "outer_planes_before_relaxing": "V₂, V₃ at 0.8 Å, V₂N at 1.4 Å, V₃ at 1.9 Å (the cut goes through a plane of V₄, and leaves it partly filled, with V₂)", "on_the_relaxed_bare_face": "each element's outermost atom lies at a depth of 0.0 Å for V and 1.1 Å for N", "note": "The lattice lengths are the unstrained crystal's, and the bare levels the strained film's.", "bare_work_function_eV": 4.11}, "fit": "1 cell of V₈N(210) on 3 of MgF₂(110), with [001] along [001], in 58.9 Å² and 162 atoms; the film is strained by +2.5% and +0.3% in the plane and −1.2% along its normal", "values": {"electron_barrier_eV": 2.23, "hole_barrier_eV": 7.4, "work_of_separation_J_per_m2": 0.95, "shortest_distance_across_A": 2.07, "interface_dipole_eV": 0.13}, "standard_errors": {"work_of_separation_J_per_m2": 0.03, "electron_barrier_eV": 0.01, "hole_barrier_eV": 0.01, "interface_dipole_eV": 0.14, "shortest_distance_across_A": 0.06}, "definitions": {"electron_barrier_eV": "The substrate's conduction edge less the Fermi level.", "hole_barrier_eV": "The Fermi level less the substrate's valence edge.", "work_of_separation_J_per_m2": "The energy to part the interface into two relaxed slabs, with the film still strained.", "shortest_distance_across_A": "The shortest distance between an atom of the substrate and one of the film.", "interface_dipole_eV": "How far joining raises the film's levels against the substrate's, from where a common vacuum level puts them.", "standard_errors": "Rough allowances for tied endings, a field in a slab, charge in r²SCAN's bands or a semimetal's gap on the k-mesh. They aren't statistical, and leave out the method's own error."}, "search": ["the learned potential PET-MAD, with D3's dispersion, relaxed 30 placings of 3 pairs of endings, and has a work of separation of 1.07 J/m² for this one", "MgF₂ ends, before relaxing and in one cell of its face, in F, Mg₂F₂ at 1.3 Å, F at 2.6 Å", "V₈N ends, before relaxing and in one cell of its face, in V₂, V₃ at 0.8 Å, V₂N at 1.4 Å, V₃ at 1.9 Å (the cut goes through a plane of V₄, and leaves it partly filled, with V₂)"], "other_endings": ["in the same DFT with V₈N ending in V₂, N at 0.4 Å, V₄ at 0.9 Å, V₃ at 1.8 Å (the cut goes through a plane of V₄, and leaves it partly filled, with V₂), which ranks 0.05 J/m² behind: electron barrier 2.03 eV, hole barrier 7.60 eV, dipole +0.31 eV and work of separation 0.91 J/m², with a bare work function of 4.09 eV for V₈N and V–F nearest across (its joined cell's furthest atom, of V, moved 0.52 Å)", "in the same DFT with V₈N ending in V₄, N at 0.6 Å, V₄ at 1.1 Å, V₃ at 2.0 Å, which ranks 0.09 J/m² behind: electron barrier 2.26 eV, hole barrier 7.37 eV, dipole −0.16 eV and work of separation 0.89 J/m², with a bare work function of 3.86 eV for V₈N and V–F nearest across (its joined cell's furthest atom, of F, moved 0.53 Å)", "another pair of endings ties with the first, in this ranking or in the potential's alone, so its values could have come first"], "bonding": "shortest distance across 2.07 Å (V–F, the film's atom first); contacts within 1.17 times their covalent radii and 0.7 Å of both atoms' shortest: V–F 8.5 per nm² at 2.07–2.34 Å, V–Mg 1.7 per nm² at 2.96 Å", "structure": {"cell_A": [[3.027, 0.0, 0.0], [0.0, 19.458, 0.0], [0.0, 0.0, 44.8]], "symbols": "F Mg Mg F F F F Mg Mg F F F F Mg Mg F F F F Mg Mg F F F F Mg Mg F F F F Mg Mg F F F F Mg Mg F F F F Mg Mg F F F F Mg Mg F F F F Mg Mg F F F F Mg Mg F F F F Mg Mg F F F F Mg Mg F F F F Mg Mg F F F F Mg Mg F F F F Mg Mg F F F F Mg Mg F F F F Mg Mg F F F V V N V V V V V V V V N V V V V V V V V N V V V V V V V V N V V V V V V V V N V V V V V V V V N V V V V V V", "substrate_atoms": 108, "positions_from_the_learned_potential_A": [[3.02, 0.01, 7.01], [0.0, 3.24, 8.42], [1.51, 0.0, 8.16], [1.52, 2.02, 8.21], [1.52, 4.47, 8.2], [3.02, 19.45, 9.57], [3.03, 3.25, 10.32], [0.0, 0.0, 11.54], [1.51, 3.24, 11.62], [1.51, 5.2, 11.58], [1.51, 1.29, 11.57], [0.0, 3.24, 12.87], [0.0, 0.0, 13.55], [0.0, 3.24, 14.83], [1.51, 0.0, 14.83], [1.51, 1.96, 14.83], [1.51, 4.52, 14.83], [0.0, 0.0, 16.11], [0.0, 3.24, 16.8], [0.0, 0.0, 18.08], [1.51, 3.24, 18.08], [1.51, 5.21, 18.08], [1.51, 1.28, 18.08], [0.0, 3.24, 19.36], [0.0, 0.0, 20.04], [0.01, 3.24, 21.25], [1.51, 19.45, 21.33], [1.52, 1.95, 21.36], [1.52, 4.51, 21.35], [3.01, 19.44, 22.71], [0.02, 3.23, 23.21], [2.97, 0.03, 24.69], [1.54, 3.35, 24.37], [1.56, 5.24, 24.54], [1.46, 1.38, 24.6], [0.04, 3.36, 25.73], [3.02, 6.49, 7.01], [0.0, 9.73, 8.42], [1.51, 6.49, 8.16], [1.52, 8.5, 8.21], [1.52, 10.96, 8.2], [3.02, 6.48, 9.57], [3.03, 9.73, 10.32], [0.0, 6.49, 11.54], [1.51, 9.73, 11.62], [1.51, 11.69, 11.58], [1.51, 7.77, 11.57], [0.0, 9.73, 12.87], [0.0, 6.49, 13.55], [0.0, 9.73, 14.83], [1.51, 6.49, 14.83], [1.51, 8.45, 14.83], [1.51, 11.01, 14.83], [0.0, 6.49, 16.11], [0.0, 9.73, 16.8], [0.0, 6.49, 18.08], [1.51, 9.73, 18.08], [1.51, 11.69, 18.08], [1.51, 7.77, 18.08], [0.0, 9.73, 19.36], [0.0, 6.49, 20.04], [0.02, 9.73, 21.29], [1.53, 6.49, 21.35], [1.54, 8.46, 21.41], [1.53, 10.99, 21.29], [0.02, 6.48, 22.68], [0.08, 9.89, 23.3], [0.05, 6.51, 24.76], [1.61, 9.72, 24.52], [1.47, 11.75, 24.89], [1.58, 7.77, 24.57], [0.14, 9.51, 25.81], [3.02, 12.98, 7.01], [0.0, 16.22, 8.42], [1.51, 12.97, 8.16], [1.52, 14.99, 8.21], [1.52, 17.44, 8.2], [3.02, 12.97, 9.57], [3.03, 16.22, 10.32], [0.0, 12.97, 11.54], [1.51, 16.22, 11.62], [1.51, 18.17, 11.58], [1.51, 14.26, 11.57], [0.0, 16.22, 12.87], [0.0, 12.97, 13.55], [0.0, 16.22, 14.83], [1.51, 12.97, 14.83], [1.51, 14.94, 14.83], [1.51, 17.49, 14.83], [0.0, 12.97, 16.11], [0.0, 16.22, 16.8], [0.0, 12.97, 18.08], [1.51, 16.22, 18.08], [1.51, 18.18, 18.08], [1.51, 14.25, 18.08], [0.0, 16.22, 19.36], [0.0, 12.97, 20.04], [3.01, 16.22, 21.29], [1.51, 12.94, 21.29], [1.5, 14.92, 21.4], [1.49, 17.5, 21.31], [3.01, 12.79, 22.6], [2.97, 16.43, 23.28], [2.96, 13.14, 24.5], [1.45, 16.23, 24.51], [1.46, 18.2, 24.82], [1.45, 14.31, 24.13], [2.95, 15.86, 25.75], [2.89, 1.83, 37.73], [2.89, 11.51, 37.79], [1.38, 3.16, 37.76], [2.88, 14.11, 37.12], [2.89, 4.3, 37.08], [1.38, 19.23, 37.02], [1.38, 9.59, 36.86], [2.89, 6.95, 36.43], [2.89, 17.33, 36.2], [1.38, 12.39, 36.12], [1.38, 2.51, 35.83], [2.89, 8.76, 35.83], [1.37, 15.35, 35.65], [1.38, 5.45, 35.21], [2.89, 0.57, 35.18], [2.89, 10.63, 35.09], [1.37, 8.4, 34.47], [1.38, 18.08, 34.37], [2.89, 13.45, 34.24], [2.89, 3.58, 34.19], [1.37, 14.75, 33.83], [2.89, 6.45, 33.43], [2.89, 16.05, 33.41], [1.38, 11.36, 33.26], [1.38, 1.55, 33.19], [2.89, 18.74, 32.52], [2.89, 9.44, 32.43], [1.38, 4.59, 32.42], [1.38, 14.13, 32.02], [2.9, 1.11, 31.92], [1.38, 7.52, 31.77], [1.38, 17.09, 31.41], [2.88, 12.24, 31.42], [2.88, 2.94, 31.32], [1.39, 0.6, 30.65], [1.31, 10.29, 30.57], [2.88, 5.63, 30.38], [2.89, 15.26, 30.41], [1.34, 6.92, 29.91], [2.91, 18.12, 29.61], [2.87, 8.28, 29.58], [1.36, 3.62, 29.45], [1.36, 13.29, 29.43], [2.79, 10.98, 28.75], [2.86, 1.51, 28.82], [1.37, 16.22, 28.67], [1.4, 6.35, 28.08], [2.89, 12.88, 28.17], [1.46, 19.03, 27.86], [0.93, 9.31, 27.69], [2.91, 4.38, 27.67], [2.9, 14.66, 27.4], [1.37, 12.43, 27.01], [1.21, 1.94, 27.12]], "relaxed_positions_A": [[3.02, 0.01, 7.01], [0.0, 3.24, 8.42], [1.51, 0.0, 8.16], [1.52, 2.02, 8.21], [1.52, 4.47, 8.2], [3.02, 19.45, 9.57], [3.03, 3.25, 10.32], [0.0, 0.0, 11.54], [1.51, 3.24, 11.62], [1.51, 5.2, 11.58], [1.51, 1.29, 11.57], [0.0, 3.24, 12.87], [0.0, 0.0, 13.55], [0.0, 3.24, 14.83], [1.51, 0.0, 14.83], [1.51, 1.96, 14.83], [1.51, 4.52, 14.83], [0.0, 0.0, 16.11], [0.0, 3.24, 16.8], [0.0, 0.0, 18.08], [1.51, 3.24, 18.08], [1.51, 5.21, 18.08], [1.51, 1.28, 18.08], [0.0, 3.24, 19.36], [0.0, 0.0, 20.04], [0.02, 3.24, 21.27], [1.51, 19.45, 21.36], [1.53, 1.95, 21.32], [1.53, 4.51, 21.31], [3.01, 19.44, 22.68], [0.04, 3.21, 23.21], [2.98, 0.01, 24.72], [1.57, 3.3, 24.41], [1.58, 5.2, 24.46], [1.49, 1.33, 24.59], [0.07, 3.3, 25.76], [3.02, 6.49, 7.01], [0.0, 9.73, 8.42], [1.51, 6.49, 8.16], [1.52, 8.5, 8.21], [1.52, 10.96, 8.2], [3.02, 6.48, 9.57], [3.03, 9.73, 10.32], [0.0, 6.49, 11.54], [1.51, 9.73, 11.62], [1.51, 11.69, 11.58], [1.51, 7.77, 11.57], [0.0, 9.73, 12.87], [0.0, 6.49, 13.55], [0.0, 9.73, 14.83], [1.51, 6.49, 14.83], [1.51, 8.45, 14.83], [1.51, 11.01, 14.83], [0.0, 6.49, 16.11], [0.0, 9.73, 16.8], [0.0, 6.49, 18.08], [1.51, 9.73, 18.08], [1.51, 11.69, 18.08], [1.51, 7.77, 18.08], [0.0, 9.73, 19.36], [0.0, 6.49, 20.04], [0.03, 9.72, 21.32], [1.53, 6.48, 21.37], [1.54, 8.45, 21.37], [1.54, 10.99, 21.27], [0.03, 6.49, 22.65], [0.1, 9.84, 23.31], [0.07, 6.46, 24.74], [1.64, 9.69, 24.57], [1.47, 11.71, 24.89], [1.6, 7.74, 24.56], [0.17, 9.49, 25.84], [3.02, 12.98, 7.01], [0.0, 16.22, 8.42], [1.51, 12.97, 8.16], [1.52, 14.99, 8.21], [1.52, 17.44, 8.2], [3.02, 12.97, 9.57], [3.03, 16.22, 10.32], [0.0, 12.97, 11.54], [1.51, 16.22, 11.62], [1.51, 18.17, 11.58], [1.51, 14.26, 11.57], [0.0, 16.22, 12.87], [0.0, 12.97, 13.55], [0.0, 16.22, 14.83], [1.51, 12.97, 14.83], [1.51, 14.94, 14.83], [1.51, 17.49, 14.83], [0.0, 12.97, 16.11], [0.0, 16.22, 16.8], [0.0, 12.97, 18.08], [1.51, 16.22, 18.08], [1.51, 18.18, 18.08], [1.51, 14.25, 18.08], [0.0, 16.22, 19.36], [0.0, 12.97, 20.04], [3.01, 16.22, 21.32], [1.51, 12.94, 21.33], [1.5, 14.92, 21.36], [1.5, 17.49, 21.29], [3.01, 12.79, 22.61], [2.97, 16.38, 23.28], [2.97, 13.11, 24.56], [1.45, 16.21, 24.54], [1.47, 18.18, 24.75], [1.46, 14.29, 24.15], [2.95, 15.85, 25.78], [2.84, 1.87, 37.82], [2.84, 11.56, 37.88], [1.33, 3.2, 37.85], [2.83, 14.15, 37.21], [2.84, 4.34, 37.17], [1.33, 19.27, 37.11], [1.33, 9.63, 36.96], [2.84, 6.99, 36.52], [2.84, 17.37, 36.3], [1.33, 12.44, 36.21], [1.33, 2.55, 35.92], [2.84, 8.8, 35.92], [1.33, 15.39, 35.74], [1.33, 5.5, 35.31], [2.84, 0.61, 35.28], [2.84, 10.67, 35.18], [1.33, 8.44, 34.57], [1.33, 18.12, 34.46], [2.84, 13.49, 34.34], [2.84, 3.63, 34.29], [1.32, 14.79, 33.92], [2.84, 6.49, 33.53], [2.84, 16.09, 33.5], [1.33, 11.41, 33.35], [1.33, 1.6, 33.28], [2.84, 18.78, 32.62], [2.84, 9.48, 32.52], [1.33, 4.63, 32.51], [1.33, 14.18, 32.11], [2.84, 1.16, 32.02], [1.33, 7.56, 31.86], [1.34, 17.13, 31.47], [2.83, 12.29, 31.52], [2.84, 2.99, 31.4], [1.33, 0.64, 30.74], [1.28, 10.33, 30.69], [2.84, 5.68, 30.43], [2.85, 15.3, 30.5], [1.3, 6.97, 30.0], [2.84, 18.14, 29.67], [2.83, 8.33, 29.7], [1.32, 3.67, 29.49], [1.33, 13.36, 29.51], [2.77, 11.03, 28.87], [2.81, 1.55, 28.91], [1.34, 16.28, 28.72], [1.36, 6.39, 28.17], [2.85, 12.88, 28.21], [1.3, 19.05, 28.01], [0.92, 9.42, 27.78], [2.86, 4.49, 27.76], [2.86, 14.66, 27.46], [1.34, 12.43, 27.07], [1.13, 2.08, 27.25]], "largest_force_eV_per_A": 0.042}, "run_times": ["structure search with the learned potential PET-MAD and D3 (162 atoms): 811 s on 16 vCPUs (AMD EPYC).", "r²SCAN+rVV10 potentials and edges of a bulk crystal in our DFT code (6 atoms): 3 s on 16 vCPUs (AMD EPYC).", "HSE06 band edges of a bulk crystal in our DFT code (6 atoms): 5 s on 16 vCPUs (Intel Xeon).", "r²SCAN+rVV10 relaxation of a slab in our DFT code, 7 runs (54 to 162 atoms): 128 to 1,348 s each on 16 vCPUs (AMD EPYC).", "r²SCAN+rVV10 single point of a slab in our DFT code, 7 runs (54 to 162 atoms): 61 to 558 s each on 16 vCPUs (AMD EPYC, Intel Xeon)."]}